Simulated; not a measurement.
{"material": "Fm-3m ScSe(100) on Cc Cu₂SiS₃(010)", "family": "metals on semiconductors and insulators", "design": {"substrate": "Cu2SiS3", "film": "ScSe", "fit": 1}, "method": "One abrupt interface between two stoichiometric slabs in vacuum, at 0 K, with the film strained to the substrate. Indices are on the axes of each space group's standard setting. Each crystal was relaxed beforehand in r²SCAN+rVV10 in VASP. The learned potential PET-MAD ranked its faces and endings, and with D3 chose the arrangement, and but for magnetic metals and some other magnets set the film's thinning and inner displacements and each slab's far face, which DFT holds as they are. r²SCAN+rVV10 in our DFT code (PAW, 480 eV, dipole correction) relaxed up to 6 Å on each side of the interface, and the same atoms of each slab alone, for up to three pairs of endings. The values are those of the pair with the highest work of separation less the cost of its two cuts, which is the potential's less what the bare slabs gain in DFT. Band edges are those of the unstrained bulk crystals in HSE06, plus any spin–orbit shift from r²SCAN in VASP, lined up by the atoms' potentials in each slab's middle, and followed to the interface along any field there.", "check_against_measurements": {"summary": "The barriers were compared with published measurements on 249 pairs, whatever face was measured and with a pair's two barriers related by its measured gap, and were 0.45 eV off for electrons and 0.53 for holes (root mean square), with the largest misses on wide gaps. Their differences between two substrates under one metal beat predicting none, though for electrons only narrowly without the gaps of over 5 eV, but those between two metals on one substrate didn't: they were 0.44 eV off against 0.38, though 70% of those measured at 0.2 eV or more had the right sign. The works were compared with those of 62 pairs, mostly from liquid drops on ceramics or glass and then raised by 28% (the median by which the solid metals' calculated surface energies exceed their liquids' measured surface tensions), and were 0.76 J/m² too high on average, most of all on nitrides, SiC and diamond, and their differences were worse than predicting none (1.04 against 0.54 J/m²). The dipole is unchecked. Where two metals' barriers were calculated to differ by 0.65 eV or more, the measured difference was typically a third of that, so a ranking of metals is the calculation's, and may not hold in real contacts. The 25 electron barriers that were calculated at 0.6 eV or less, with 1.5 eV or more for holes, were 0.5 eV too low on average. About a fifth of the library was added after this comparison: most of its magnets, ordered alloys and semimetals, every crystal of over 24 atoms, and those with Pr, Nd or a noble gas. Eleven electron barriers with those metals, seven of them Cr's, were then 0.77 eV off, or 0.43 without Cr on BN, which was 2.2 eV too low. Three more were stopped unfinished.", "properties": {"electron barrier": {"bar": "missed, with an error in a change of substrate of 0.63 eV, against a bar of 0.40 and 1.31 for predicting no change", "least_change_taken_as_resolved": "0.65 eV"}, "hole barrier": {"bar": "missed, with an error in a change of substrate of 0.80 eV, against a bar of 0.40 and 1.71 for predicting no change", "least_change_taken_as_resolved": "0.8 eV"}}, "failed": {"a barrier's change between two metals on one substrate": "an error of 0.44 eV, against a bar of 0.40 and 0.38 for predicting no change", "work of separation": "an error in a change of 1.04 J/m², against a bar of 0.45 and 0.54 for predicting no change"}}, "known_limit": "Against measurements of liquid metals on crystals with a gap, this method's works of separation did worse than predicting no change. They are those of ideal, clean faces, and can be many times the measured ones, above all on diamond, SiC and nitrides. Our DFT code often warns that a k-mesh, which is shifted off Γ, lacks the crystal's symmetry. For 107 bulk crystals with that warning, the HSE06 gaps were within 0.1 eV of VASP's. Its effect on the slabs is untested.", "warnings": ["Nothing tests how far the two crystals would react in time, or whether this interface could be grown. Other faces, endings or oxygen contents can give very different values."], "substrate": {"formula": "Cu2SiS3", "space_group": "Cc", "lattice_lengths_A": [6.284, 11.067, 6.266], "face": "(010)", "cells_in_the_ending": 1, "outer_planes_before_relaxing": "CuSiS₂, Cu₂S₂ at 1.9 Å", "on_the_relaxed_bare_face": "each element's outermost atom lies at a depth of 0.0 Å for S, 0.8 Å for Cu and 0.9 Å for Si", "hse06_gap_eV": 2.51, "r2scan_rvv10_gap_without_spin_orbit_coupling_eV": 1.66, "spin_orbit_coupling_included": true, "bare_ionisation_energy_eV": 6.07, "bare_electron_affinity_eV": 3.56}, "film": {"formula": "ScSe", "space_group": "Fm-3m", "lattice_lengths_A": [5.454, 5.454, 5.454], "face": "(100)", "cells_in_the_ending": 1, "outer_planes_before_relaxing": "ScSe, ScSe at 2.7 Å", "on_the_relaxed_bare_face": "each element's outermost atom lies at a depth of 0.0 Å for Se and 0.6 Å for Sc", "note": "The lattice lengths are the unstrained crystal's, and the bare levels the strained film's.", "bare_work_function_eV": 3.42}, "fit": "8 cells of ScSe(100) on 3 of Cu₂SiS₃(010), with [01-1] along [101], in 112.1 Å² and 224 atoms; the film is strained by −1.1% and −4.7% in the plane and +0.9% along its normal", "values": {"electron_barrier_eV": 1.16, "hole_barrier_eV": 1.34, "work_of_separation_J_per_m2": 1.05, "shortest_distance_across_A": 2.57, "interface_dipole_eV": -1.3}, "standard_errors": {}, "definitions": {"electron_barrier_eV": "The substrate's conduction edge less the Fermi level.", "hole_barrier_eV": "The Fermi level less the substrate's valence edge.", "work_of_separation_J_per_m2": "The energy to part the interface into two relaxed slabs, with the film still strained.", "shortest_distance_across_A": "The shortest distance between an atom of the substrate and one of the film.", "interface_dipole_eV": "How far joining raises the film's levels against the substrate's, from where a common vacuum level puts them."}, "search": ["the learned potential PET-MAD, with D3's dispersion, relaxed 32 placings, and has a work of separation of 1.22 J/m² for this one", "Cu₂SiS₃ ends, before relaxing and in one cell of its face, in CuSiS₂, Cu₂S₂ at 1.9 Å", "ScSe ends, before relaxing and in one cell of its face, in ScSe, ScSe at 2.7 Å"], "other_endings": [], "bonding": "shortest distance across 2.57 Å (Sc–S, the film's atom first); contacts within 1.17 times their covalent radii and 0.7 Å of both atoms' shortest: Sc–S 8.9 per nm² at 2.57–3.10 Å, Sc–Cu 1.8 per nm² at 2.76 Å, Sc–Si 5.4 per nm² at 2.81–3.25 Å", "structure": {"cell_A": [[4.291, 5.966, 0.0], [-14.509, 5.966, 0.0], [0.0, 0.0, 48.0]], "symbols": "S S Si Cu S Cu Cu S Cu Si S S S S Si Cu S Cu Cu S Cu Si S S S S Si Cu S Cu Cu S Cu Si S S S S Si Cu S Cu Cu S Cu Si S S S S Si Cu S Cu Cu S Cu Si S S S S Si Cu S Cu Cu S Cu Si S S S S Si Cu S Cu Cu S Cu Si S S S S Si Cu S Cu Cu S Cu Si S S S S Si Cu S Cu Cu S Cu Si S S S S Si Cu S Cu Cu S Cu Si S S S S Si Cu S Cu Cu S Cu Si S S S S Si Cu S Cu Cu S Cu Si S S Sc Se Sc Se Sc Se Sc Se Sc Se Sc Se Sc Se Sc Se Sc Se Sc Se Sc Se Sc Se Sc Se Sc Se Sc Se Sc Se Sc Se Sc Se Sc Se Sc Se Sc Se Sc Se Sc Se Sc Se Sc Se Sc Se Sc Se Sc Se Sc Se Sc Se Sc Se Sc Se Sc Se Sc Se Sc Se Sc Se Sc Se Sc Se Sc Se Sc Se", "substrate_atoms": 144, "positions_from_the_learned_potential_A": [[-8.11, 8.29, 6.66], [-10.44, 5.19, 6.79], [-6.49, 9.25, 7.51], [-8.64, 6.3, 7.54], [-5.05, 8.29, 8.68], [-7.05, 2.97, 8.64], [-5.05, 5.96, 8.77], [-9.22, 11.24, 8.95], [-6.08, 8.96, 10.58], [-8.15, 6.1, 10.64], [-8.23, 8.19, 10.67], [-10.24, 5.31, 10.74], [-9.09, 11.27, 12.43], [-5.11, 8.2, 12.52], [-5.02, 6.11, 12.53], [-9.23, 8.96, 12.56], [-10.4, 5.27, 14.23], [-1.99, 5.98, 14.3], [-6.11, 8.96, 14.41], [-8.26, 8.26, 14.48], [-5.11, 5.97, 16.16], [-9.14, 9.09, 16.19], [-9.23, 11.18, 16.19], [-4.96, 8.28, 16.29], [-8.1, 8.28, 17.96], [-10.39, 5.22, 18.06], [-6.01, 9.09, 18.06], [-8.24, 5.97, 18.09], [-5.12, 8.26, 19.77], [-7.27, 3.0, 19.83], [-5.12, 5.98, 19.95], [-9.24, 11.24, 20.02], [-6.1, 8.96, 21.69], [-8.16, 6.11, 21.72], [-8.24, 8.2, 21.73], [-10.24, 5.3, 21.82], [-9.04, 11.22, 23.49], [-5.2, 8.19, 23.67], [-5.04, 6.09, 23.63], [-9.12, 8.88, 23.72], [-10.42, 5.28, 25.42], [-1.94, 6.04, 25.4], [-6.11, 8.88, 25.69], [-8.34, 8.35, 25.8], [-5.35, 6.21, 26.94], [-9.48, 9.18, 27.43], [-9.55, 11.43, 27.35], [-4.78, 8.28, 27.5], [0.13, 2.33, 6.66], [2.09, 5.19, 6.79], [1.75, 3.28, 7.51], [-0.4, 0.33, 7.54], [-11.32, 8.29, 8.68], [-9.03, 8.93, 8.64], [-11.31, 5.96, 8.77], [-0.97, 5.27, 8.95], [-12.34, 8.96, 10.58], [-14.41, 6.1, 10.64], [0.01, 2.23, 10.67], [2.29, 5.31, 10.74], [-0.84, 5.3, 12.43], [-11.38, 8.2, 12.52], [-11.29, 6.11, 12.53], [-0.99, 2.99, 12.56], [2.13, 5.27, 14.23], [-8.26, 5.98, 14.3], [2.13, 3.0, 14.41], [-0.01, 2.29, 14.48], [-11.37, 5.97, 16.16], [-0.9, 3.12, 16.19], [-0.99, 5.22, 16.19], [-11.23, 8.28, 16.29], [0.14, 2.32, 17.96], [2.14, 5.22, 18.06], [2.23, 3.12, 18.06], [0.0, 0.01, 18.09], [-11.39, 8.26, 19.77], [-9.24, 8.96, 19.83], [-11.39, 5.98, 19.95], [-1.0, 5.27, 20.02], [2.15, 2.99, 21.69], [0.09, 0.14, 21.72], [-0.0, 2.23, 21.73], [2.29, 5.3, 21.82], [-0.86, 5.31, 23.5], [-11.29, 8.17, 23.54], [-11.26, 6.08, 23.63], [-1.13, 3.09, 23.45], [2.17, 5.23, 25.22], [-8.21, 6.05, 25.64], [2.06, 2.91, 25.3], [-0.1, 2.36, 25.29], [-11.88, 6.4, 26.72], [-0.76, 2.88, 27.2], [-0.97, 5.14, 27.29], [-11.63, 8.54, 27.4], [-1.85, 8.29, 6.66], [-4.17, 5.19, 6.79], [-4.51, 3.28, 7.51], [-2.37, 6.3, 7.54], [-3.07, 2.32, 8.68], [-0.79, 2.97, 8.64], [1.22, 5.96, 8.77], [-7.24, 5.27, 8.95], [-4.1, 2.99, 10.58], [-1.88, 6.1, 10.64], [-1.97, 8.19, 10.67], [-3.97, 5.31, 10.74], [-7.11, 5.3, 12.43], [-3.14, 2.23, 12.52], [1.24, 6.11, 12.53], [-7.25, 2.99, 12.56], [-4.14, 5.27, 14.23], [-0.01, 0.01, 14.3], [-4.13, 3.0, 14.41], [-1.99, 8.26, 14.48], [1.16, 5.97, 16.16], [-7.17, 3.12, 16.19], [-7.26, 5.22, 16.19], [-2.99, 2.32, 16.29], [-1.83, 8.28, 17.96], [-4.12, 5.22, 18.06], [-4.04, 3.12, 18.06], [-1.97, 5.97, 18.09], [-3.15, 2.29, 19.77], [-1.0, 3.0, 19.83], [1.14, 5.98, 19.95], [-7.27, 5.27, 20.02], [-4.12, 2.99, 21.69], [-1.89, 6.11, 21.72], [-1.98, 8.2, 21.73], [-3.98, 5.3, 21.82], [-7.16, 5.35, 23.58], [-3.18, 2.22, 23.57], [1.23, 6.1, 23.56], [-7.4, 3.08, 23.5], [-4.1, 5.24, 25.32], [0.01, 0.12, 25.24], [-4.17, 2.92, 25.51], [-2.02, 8.28, 25.32], [0.89, 6.21, 26.73], [-2.52, 8.69, 27.32], [-7.16, 5.0, 27.44], [-2.95, 2.33, 27.34], [-2.24, 6.22, 40.9], [-2.71, 8.83, 41.34], [-2.71, 8.83, 38.53], [-2.24, 6.22, 38.32], [-2.23, 6.23, 35.66], [-2.71, 8.84, 35.66], [-2.69, 8.83, 33.06], [-2.23, 6.22, 32.91], [-2.13, 6.29, 29.26], [-2.63, 8.78, 30.39], [-4.38, 3.24, 40.9], [-4.86, 5.85, 41.34], [-4.85, 5.85, 38.53], [-4.38, 3.24, 38.32], [-4.38, 3.25, 35.66], [-4.85, 5.86, 35.66], [-4.83, 5.84, 32.98], [-4.37, 3.23, 32.91], [-4.4, 3.11, 29.29], [-4.7, 5.74, 30.2], [-5.33, 8.46, 40.9], [-10.09, 5.1, 41.34], [-10.09, 5.1, 38.53], [-5.33, 8.46, 38.32], [-5.32, 8.47, 35.66], [-10.09, 5.11, 35.66], [-10.1, 5.12, 32.92], [-5.32, 8.46, 32.86], [-5.25, 8.42, 29.97], [-10.15, 5.15, 30.04], [-7.47, 5.48, 40.9], [-7.95, 8.09, 41.34], [-7.94, 8.08, 38.53], [-7.47, 5.47, 38.32], [-7.47, 5.48, 35.66], [-7.94, 8.09, 35.66], [-7.94, 8.09, 32.99], [-7.47, 5.47, 32.85], [-7.41, 5.43, 29.91], [-7.88, 8.05, 30.25], [-8.42, 10.7, 40.9], [-13.18, 7.34, 41.34], [-13.18, 7.34, 38.53], [-8.42, 10.69, 38.32], [-8.41, 10.7, 35.66], [-13.18, 7.35, 35.66], [-13.2, 7.36, 32.99], [-8.43, 10.7, 32.82], [-8.59, 10.67, 29.6], [-13.27, 7.4, 30.26], [-10.57, 7.72, 40.9], [-11.04, 10.32, 41.34], [-11.03, 10.32, 38.53], [-10.56, 7.71, 38.32], [-10.56, 7.72, 35.66], [-11.03, 10.33, 35.66], [-11.06, 10.35, 33.0], [-10.57, 7.73, 32.82], [-10.59, 7.9, 29.64], [-11.21, 10.46, 30.28], [-1.29, 1.0, 40.9], [-1.77, 3.61, 41.34], [-1.76, 3.61, 38.53], [-1.29, 1.0, 38.32], [-1.29, 1.01, 35.66], [-1.76, 3.62, 35.66], [-1.77, 3.62, 33.0], [-1.3, 1.02, 32.92], [-1.31, 1.12, 29.22], [-1.8, 3.65, 30.27], [0.85, 3.99, 40.9], [0.38, 6.6, 41.34], [0.38, 6.59, 38.53], [0.85, 3.98, 38.32], [0.86, 3.99, 35.66], [0.39, 6.6, 35.66], [0.38, 6.6, 33.01], [0.84, 3.99, 32.92], [0.76, 3.95, 29.19], [0.4, 6.57, 30.24]], "relaxed_positions_A": [[-8.11, 8.29, 6.66], [-10.44, 5.19, 6.79], [-6.49, 9.25, 7.51], [-8.64, 6.3, 7.54], [-5.05, 8.29, 8.68], [-7.05, 2.97, 8.64], [-5.05, 5.96, 8.77], [-9.22, 11.24, 8.95], [-6.08, 8.96, 10.58], [-8.15, 6.1, 10.64], [-8.23, 8.19, 10.67], [-10.24, 5.31, 10.74], [-9.09, 11.27, 12.43], [-5.11, 8.2, 12.52], [-5.02, 6.11, 12.53], [-9.23, 8.96, 12.56], [-10.4, 5.27, 14.23], [-1.99, 5.98, 14.3], [-6.11, 8.96, 14.41], [-8.26, 8.26, 14.48], [-5.11, 5.97, 16.16], [-9.14, 9.09, 16.19], [-9.23, 11.18, 16.19], [-4.96, 8.28, 16.29], [-8.1, 8.28, 17.96], [-10.39, 5.22, 18.06], [-6.01, 9.09, 18.06], [-8.24, 5.97, 18.09], [-5.12, 8.26, 19.77], [-7.27, 3.0, 19.83], [-5.12, 5.98, 19.95], [-9.24, 11.24, 20.02], [-6.1, 8.96, 21.69], [-8.16, 6.11, 21.72], [-8.24, 8.2, 21.73], [-10.24, 5.3, 21.82], [-9.06, 11.24, 23.5], [-5.2, 8.2, 23.67], [-5.04, 6.11, 23.61], [-9.14, 8.91, 23.73], [-10.41, 5.27, 25.4], [-1.96, 6.05, 25.36], [-6.09, 8.89, 25.72], [-8.34, 8.36, 25.81], [-5.39, 6.23, 26.88], [-9.48, 9.19, 27.44], [-9.52, 11.41, 27.38], [-4.8, 8.27, 27.53], [0.13, 2.33, 6.66], [2.09, 5.19, 6.79], [1.75, 3.28, 7.51], [-0.4, 0.33, 7.54], [-11.32, 8.29, 8.68], [-9.03, 8.93, 8.64], [-11.31, 5.96, 8.77], [-0.97, 5.27, 8.95], [-12.34, 8.96, 10.58], [-14.41, 6.1, 10.64], [0.01, 2.23, 10.67], [2.29, 5.31, 10.74], [-0.84, 5.3, 12.43], [-11.38, 8.2, 12.52], [-11.29, 6.11, 12.53], [-0.99, 2.99, 12.56], [2.13, 5.27, 14.23], [-8.26, 5.98, 14.3], [2.13, 3.0, 14.41], [-0.01, 2.29, 14.48], [-11.37, 5.97, 16.16], [-0.9, 3.12, 16.19], [-0.99, 5.22, 16.19], [-11.23, 8.28, 16.29], [0.14, 2.32, 17.96], [2.14, 5.22, 18.06], [2.23, 3.12, 18.06], [0.0, 0.01, 18.09], [-11.39, 8.26, 19.77], [-9.24, 8.96, 19.83], [-11.39, 5.98, 19.95], [-1.0, 5.27, 20.02], [2.15, 2.99, 21.69], [0.09, 0.14, 21.72], [-0.0, 2.23, 21.73], [2.29, 5.3, 21.82], [-0.85, 5.31, 23.49], [-11.31, 8.18, 23.56], [-11.25, 6.08, 23.63], [-1.09, 3.07, 23.49], [2.15, 5.25, 25.26], [-8.25, 6.05, 25.74], [2.06, 2.95, 25.34], [-0.1, 2.39, 25.36], [-11.85, 6.36, 26.74], [-0.92, 2.99, 27.21], [-0.98, 5.21, 27.27], [-11.58, 8.49, 27.42], [-1.85, 8.29, 6.66], [-4.17, 5.19, 6.79], [-4.51, 3.28, 7.51], [-2.37, 6.3, 7.54], [-3.07, 2.32, 8.68], [-0.79, 2.97, 8.64], [1.22, 5.96, 8.77], [-7.24, 5.27, 8.95], [-4.1, 2.99, 10.58], [-1.88, 6.1, 10.64], [-1.97, 8.19, 10.67], [-3.97, 5.31, 10.74], [-7.11, 5.3, 12.43], [-3.14, 2.23, 12.52], [1.24, 6.11, 12.53], [-7.25, 2.99, 12.56], [-4.14, 5.27, 14.23], [-0.01, 0.01, 14.3], [-4.13, 3.0, 14.41], [-1.99, 8.26, 14.48], [1.16, 5.97, 16.16], [-7.17, 3.12, 16.19], [-7.26, 5.22, 16.19], [-2.99, 2.32, 16.29], [-1.83, 8.28, 17.96], [-4.12, 5.22, 18.06], [-4.04, 3.12, 18.06], [-1.97, 5.97, 18.09], [-3.15, 2.29, 19.77], [-1.0, 3.0, 19.83], [1.14, 5.98, 19.95], [-7.27, 5.27, 20.02], [-4.12, 2.99, 21.69], [-1.89, 6.11, 21.72], [-1.98, 8.2, 21.73], [-3.98, 5.3, 21.82], [-7.16, 5.35, 23.57], [-3.16, 2.22, 23.55], [1.24, 6.1, 23.58], [-7.38, 3.07, 23.53], [-4.11, 5.25, 25.3], [-0.01, 0.14, 25.27], [-4.16, 2.95, 25.44], [-2.01, 8.29, 25.36], [1.26, 5.94, 27.23], [-2.58, 8.71, 27.35], [-7.15, 5.0, 27.49], [-3.04, 2.32, 27.31], [-2.24, 6.2, 40.93], [-2.71, 8.81, 41.37], [-2.71, 8.81, 38.57], [-2.24, 6.2, 38.35], [-2.23, 6.21, 35.69], [-2.7, 8.82, 35.69], [-2.7, 8.82, 33.04], [-2.22, 6.21, 32.93], [-2.13, 6.26, 29.34], [-2.6, 8.75, 30.39], [-4.38, 3.22, 40.93], [-4.86, 5.83, 41.37], [-4.85, 5.83, 38.57], [-4.38, 3.22, 38.35], [-4.38, 3.23, 35.69], [-4.85, 5.84, 35.69], [-4.83, 5.83, 32.95], [-4.37, 3.22, 32.94], [-4.36, 3.11, 29.37], [-4.7, 5.73, 30.17], [-5.33, 8.44, 40.93], [-10.09, 5.09, 41.37], [-10.09, 5.08, 38.57], [-5.33, 8.44, 38.35], [-5.32, 8.45, 35.69], [-10.09, 5.09, 35.69], [-10.09, 5.09, 32.86], [-5.32, 8.44, 32.89], [-5.25, 8.43, 30.07], [-10.15, 5.14, 29.98], [-7.47, 5.46, 40.93], [-7.95, 8.07, 41.37], [-7.94, 8.06, 38.57], [-7.47, 5.45, 38.35], [-7.47, 5.46, 35.69], [-7.94, 8.07, 35.69], [-7.93, 8.06, 32.96], [-7.46, 5.46, 32.88], [-7.43, 5.41, 30.04], [-7.89, 8.04, 30.24], [-8.42, 10.68, 40.93], [-13.18, 7.32, 41.37], [-13.18, 7.32, 38.57], [-8.42, 10.67, 38.35], [-8.41, 10.68, 35.69], [-13.18, 7.33, 35.69], [-13.19, 7.34, 32.97], [-8.42, 10.68, 32.84], [-8.57, 10.64, 29.69], [-13.26, 7.38, 30.25], [-10.56, 7.7, 40.93], [-11.04, 10.31, 41.37], [-11.03, 10.3, 38.57], [-10.56, 7.69, 38.35], [-10.56, 7.7, 35.69], [-11.03, 10.31, 35.69], [-11.05, 10.32, 33.01], [-10.56, 7.7, 32.83], [-10.58, 7.86, 29.72], [-11.19, 10.43, 30.32], [-1.29, 0.98, 40.93], [-1.77, 3.59, 41.37], [-1.76, 3.59, 38.57], [-1.29, 0.98, 38.35], [-1.29, 0.99, 35.69], [-1.76, 3.6, 35.69], [-1.75, 3.6, 32.99], [-1.29, 1.0, 32.94], [-1.34, 0.99, 29.16], [-1.76, 3.62, 30.27], [0.85, 3.97, 40.93], [0.38, 6.58, 41.37], [0.38, 6.57, 38.57], [0.86, 3.96, 38.35], [0.86, 3.97, 35.69], [0.39, 6.58, 35.69], [0.39, 6.58, 33.0], [0.85, 3.97, 32.95], [0.84, 4.01, 29.15], [0.4, 6.56, 30.27]], "largest_force_eV_per_A": 0.079}, "run_times": ["structure search with the learned potential PET-MAD and D3 (224 atoms): 332 s on 16 vCPUs (Intel Xeon).", "r²SCAN+rVV10 potentials and edges of a bulk crystal in our DFT code (12 atoms): 11 s on 16 vCPUs (AMD EPYC).", "HSE06 band edges of a bulk crystal in our DFT code (12 atoms): 19 s on 16 vCPUs (AMD EPYC).", "r²SCAN+rVV10 relaxation of a slab in our DFT code, 3 runs (80 to 224 atoms): 105 to 1,449 s each on 16 vCPUs (AMD EPYC).", "r²SCAN+rVV10 single point of a slab in our DFT code (224 atoms): 415 s on 60 vCPUs (Intel Xeon).", "r²SCAN+rVV10 single point of a slab in our DFT code, 2 runs (80 to 144 atoms): 105 to 118 s each on 16 vCPUs (AMD EPYC)."]}